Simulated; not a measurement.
{"series": "added HF, on a rearranged form of amorphous SiO₂ with OH", "what_changes": "the coverage", "about": "These values are gathered from the members' own records, and the series may have further members that aren't given here. A pair of members is compared in the methods that have both. The methods disagree on it if two put it in opposite orders, each by more than any stated margin, and it's otherwise too close to tell if one is within that margin. Signs are counted likewise. A percentage is null where the mean size is within the margin. Agreement between methods doesn't show that they're right.", "quantities": [{"quantity": "the mean energy of HF(g) → HF(surface, split or whole), in eV", "methods_and_checks": ["r²SCAN+rVV10, on the lowest structures that a search on learned potentials and DFT's relaxations found. A mean or a change counts from the starting surface. RPBE, rev-vdW-DF2 and HSE06 are single points on the r²SCAN+rVV10 structures and lattice, and of those only rev-vdW-DF2 has dispersion. The cell keeps the untreated lattice, so a modified layer can be strained. Energies have no zero-point, thermal or spin–orbit terms, and none is a barrier. These values haven't been checked against measurements. The starting surface is a rearranged form, which a search with nothing added found below the surface as it was first made."], "members": [{"member": "0.7 per nm²", "note": "Back bonds broken in the cell: 2. Added atoms that lie beneath a neighbour, other than H on N, O or a halogen: 0. Atoms other than H, N, O, S and halogens that lie over 1.2 Å from the starting places that they best match: 1 Si (up to 2.2 Å). Still whole: 0 of the 1 HF. New bonds to the starting surface's terminal groups aren't counted, though those can take part.", "r²SCAN+rVV10": -1.2, "RPBE": -0.87, "rev-vdW-DF2": -1.09, "HSE06": -1.07}, {"member": "1.4 per nm²", "note": "Back bonds broken in the cell: 2. Added atoms that lie beneath a neighbour, other than H on N, O or a halogen: 0. Atoms other than H, N, O, S and halogens that lie over 1.2 Å from the starting places that they best match: 1 Si (up to 2.2 Å). Still whole: 0 of the 2 HF. New bonds to the starting surface's terminal groups aren't counted, though those can take part. Formed, and still on the surface: 1 H₂O.", "r²SCAN+rVV10": -1.23, "RPBE": -0.8, "rev-vdW-DF2": -1.14, "HSE06": -1.02}, {"member": "2.8 per nm²", "note": "Back bonds broken in the cell: 5. Added atoms that lie beneath a neighbour, other than H on N, O or a halogen: 0. Atoms other than H, N, O, S and halogens that lie over 1.2 Å from the starting places that they best match: 3 Si (up to 2.2 Å). Still whole: 0 of the 4 HF. New bonds among the surface's own atoms: 1 Si–O. These changes count from the rearranged start. Of the back bonds of the surface as it was first made it breaks fewer (3), so some may only undo that rearrangement. New bonds to the starting surface's terminal groups aren't counted, though those can take part. Formed, and still on the surface: 2 H₂O.", "r²SCAN+rVV10": -1.08, "RPBE": -0.69, "rev-vdW-DF2": -0.97, "HSE06": -0.89}, {"member": "4.1 per nm²", "note": "Back bonds broken in the cell: 6. Added atoms that lie beneath a neighbour, other than H on N, O or a halogen: 0. Atoms other than H, N, O, S and halogens that lie over 1.2 Å from the starting places that they best match: 3 Si (up to 2.3 Å). Still whole: 0 of the 6 HF. These changes count from the rearranged start. Of the back bonds of the surface as it was first made it breaks fewer (4), so some may only undo that rearrangement. New bonds to the starting surface's terminal groups aren't counted, though those can take part. Formed, and still on the surface: 3 H₂O.", "r²SCAN+rVV10": -1.0, "RPBE": -0.66, "rev-vdW-DF2": -0.9, "HSE06": -0.83}, {"member": "5.5 per nm²", "note": "Back bonds broken in the cell: 6. Added atoms that lie beneath a neighbour, other than H on N, O or a halogen: 0. Atoms other than H, N, O, S and halogens that lie over 1.2 Å from the starting places that they best match: 3 Si (up to 2.3 Å). Still whole: 0 of the 8 HF. These changes count from the rearranged start. Of the back bonds of the surface as it was first made it breaks fewer (4), so some may only undo that rearrangement. New bonds to the starting surface's terminal groups aren't counted, though those can take part. Formed, and still on the surface: 3 H₂O and 1 H₃O⁺.", "r²SCAN+rVV10": -0.96, "RPBE": -0.54, "rev-vdW-DF2": -0.85, "HSE06": -0.75}], "agreement": {"margin": 0.03, "all methods": {"on_each_member's_sign": {"agree": 5, "disagree": 0}, "on_each_pair's_order": {"agree": 8, "disagree": 1, "too_close_to_tell": 1}}, "RPBE against r²SCAN+rVV10": {"on_each_member's_sign": {"agree": 5, "disagree": 0}, "on_each_pair's_order": {"agree": 8, "disagree": 0, "too_close_to_tell": 2}, "mean_difference": 0.382, "mean_absolute_difference_as_percent_of_the_mean_size": 34.9, "mean_absolute_difference_in_changes_between_members_as_percent_of_their_mean_size": 37.8}, "rev-vdW-DF2 against r²SCAN+rVV10": {"on_each_member's_sign": {"agree": 5, "disagree": 0}, "on_each_pair's_order": {"agree": 9, "disagree": 0, "too_close_to_tell": 1}, "mean_difference": 0.104, "mean_absolute_difference_as_percent_of_the_mean_size": 9.5, "mean_absolute_difference_in_changes_between_members_as_percent_of_their_mean_size": 6.8}, "HSE06 against r²SCAN+rVV10": {"on_each_member's_sign": {"agree": 5, "disagree": 0}, "on_each_pair's_order": {"agree": 9, "disagree": 0, "too_close_to_tell": 1}, "mean_difference": 0.182, "mean_absolute_difference_as_percent_of_the_mean_size": 16.6, "mean_absolute_difference_in_changes_between_members_as_percent_of_their_mean_size": 27.0}}}, {"quantity": "the rise of the vacuum level over the slab's inside, in eV", "methods_and_checks": ["r²SCAN+rVV10, on the lowest structures that a search on learned potentials and DFT's relaxations found. A mean or a change counts from the starting surface. RPBE, rev-vdW-DF2 and HSE06 are single points on the r²SCAN+rVV10 structures and lattice, and of those only rev-vdW-DF2 has dispersion. The cell keeps the untreated lattice, so a modified layer can be strained. Energies have no zero-point, thermal or spin–orbit terms, and none is a barrier. These values haven't been checked against measurements. The starting surface is a rearranged form, which a search with nothing added found below the surface as it was first made. A rebuilt layer's shift of levels depends on the structure that its search ended in, which all the methods share. In 76 such layers a second search moved it by a mean 22% (0.24 eV) in r²SCAN+rVV10, and by up to 2 eV, with a change of sign. It moved 78 plain overlayers' shifts by a mean 4%, and seven of those by 0.05 to 0.5 eV."], "members": [{"member": "0.7 per nm²", "r²SCAN+rVV10": 0.35, "RPBE": 0.33, "rev-vdW-DF2": 0.34, "HSE06": 0.36}, {"member": "1.4 per nm²", "r²SCAN+rVV10": 0.76, "RPBE": 0.73, "rev-vdW-DF2": 0.74, "HSE06": 0.77}, {"member": "2.8 per nm²", "r²SCAN+rVV10": 0.49, "RPBE": 0.47, "rev-vdW-DF2": 0.48, "HSE06": 0.5}, {"member": "4.1 per nm²", "r²SCAN+rVV10": 0.36, "RPBE": 0.35, "rev-vdW-DF2": 0.35, "HSE06": 0.37}, {"member": "5.5 per nm²", "r²SCAN+rVV10": 0.66, "RPBE": 0.62, "rev-vdW-DF2": 0.64, "HSE06": 0.66}], "agreement": {"margin": 0.03, "all methods": {"on_each_member's_sign": {"agree": 5, "disagree": 0}, "on_each_pair's_order": {"agree": 9, "disagree": 0, "too_close_to_tell": 1}}, "RPBE against r²SCAN+rVV10": {"on_each_member's_sign": {"agree": 5, "disagree": 0}, "on_each_pair's_order": {"agree": 9, "disagree": 0, "too_close_to_tell": 1}, "mean_difference": -0.024, "mean_absolute_difference_as_percent_of_the_mean_size": 4.6, "mean_absolute_difference_in_changes_between_members_as_percent_of_their_mean_size": 6.3}, "rev-vdW-DF2 against r²SCAN+rVV10": {"on_each_member's_sign": {"agree": 5, "disagree": 0}, "on_each_pair's_order": {"agree": 9, "disagree": 0, "too_close_to_tell": 1}, "mean_difference": -0.014, "mean_absolute_difference_as_percent_of_the_mean_size": 2.7, "mean_absolute_difference_in_changes_between_members_as_percent_of_their_mean_size": 2.7}, "HSE06 against r²SCAN+rVV10": {"on_each_member's_sign": {"agree": 5, "disagree": 0}, "on_each_pair's_order": {"agree": 9, "disagree": 0, "too_close_to_tell": 1}, "mean_difference": 0.008, "mean_absolute_difference_as_percent_of_the_mean_size": 1.5, "mean_absolute_difference_in_changes_between_members_as_percent_of_their_mean_size": 1.8}}}, {"quantity": "the energy to take off H₂O(g), in eV", "methods_and_checks": ["r²SCAN+rVV10. Each value is one local removal from the lowest structure that a search found, with ligands from within 5 Å. What stays behind was only relaxed, so a value is an upper bound, and can jump by several eV between members with the atom that was within reach and how well its hole heals. All the methods share those structures, so their agreement doesn't make such a jump a trend in etching. None has been checked against a measurement. RPBE, rev-vdW-DF2 and HSE06 are single points on the r²SCAN+rVV10 structures and lattice, and of those only rev-vdW-DF2 has dispersion. The cell keeps the untreated lattice, so a modified layer can be strained. Energies have no zero-point, thermal or spin–orbit terms, and none is a barrier."], "members": [{"member": "0.7 per nm²", "note": "Bonds cut: 1 Si–O and 1 O–H. It had 1 of its 2 ligands, and took 1 from other atoms. With the rest in its lowest known form it would be 0.82 eV in r²SCAN+rVV10.", "r²SCAN+rVV10": 0.99, "RPBE": 0.74, "rev-vdW-DF2": 0.95, "HSE06": 0.87}, {"member": "1.4 per nm²", "note": "Bonds cut: none. It had 2 of its 2 ligands already.", "r²SCAN+rVV10": 0.91, "RPBE": 0.34, "rev-vdW-DF2": 0.86, "HSE06": 0.61}, {"member": "2.8 per nm²", "note": "Bonds cut: none. It had 2 of its 2 ligands already.", "r²SCAN+rVV10": 0.72, "RPBE": 0.34, "rev-vdW-DF2": 0.67, "HSE06": 0.54}, {"member": "4.1 per nm²", "note": "Bonds cut: none. It had 2 of its 2 ligands already.", "r²SCAN+rVV10": 0.82, "RPBE": 0.45, "rev-vdW-DF2": 0.8, "HSE06": 0.67}, {"member": "5.5 per nm²", "note": "Bonds cut: none. It had 2 of its 2 ligands already.", "r²SCAN+rVV10": 0.64, "RPBE": 0.17, "rev-vdW-DF2": 0.57, "HSE06": 0.38}], "agreement": {"margin": 0.03, "all methods": {"on_each_member's_sign": {"agree": 5, "disagree": 0}, "on_each_pair's_order": {"agree": 8, "disagree": 1, "too_close_to_tell": 1}}, "RPBE against r²SCAN+rVV10": {"on_each_member's_sign": {"agree": 5, "disagree": 0}, "on_each_pair's_order": {"agree": 8, "disagree": 1, "too_close_to_tell": 1}, "mean_difference": -0.408, "mean_absolute_difference_as_percent_of_the_mean_size": 50.0, "mean_absolute_difference_in_changes_between_members_as_percent_of_their_mean_size": 83.1}, "rev-vdW-DF2 against r²SCAN+rVV10": {"on_each_member's_sign": {"agree": 5, "disagree": 0}, "on_each_pair's_order": {"agree": 10, "disagree": 0}, "mean_difference": -0.046, "mean_absolute_difference_as_percent_of_the_mean_size": 5.6, "mean_absolute_difference_in_changes_between_members_as_percent_of_their_mean_size": 12.4}, "HSE06 against r²SCAN+rVV10": {"on_each_member's_sign": {"agree": 5, "disagree": 0}, "on_each_pair's_order": {"agree": 9, "disagree": 1}, "mean_difference": -0.202, "mean_absolute_difference_as_percent_of_the_mean_size": 24.8, "mean_absolute_difference_in_changes_between_members_as_percent_of_their_mean_size": 52.8}}}, {"quantity": "the mean energy of HF(g) → HF(surface, split or whole), with the RPA, in eV", "methods_and_checks": ["r²SCAN+rVV10, as for the other mean energy. The RPA is exact exchange and the random-phase approximation's correlation on PBEsol's orbitals, in the DFT code, as single points without spin on the r²SCAN+rVV10 structures, and rSE adds renormalised single excitations. The slabs have one shifted k-point, or 2×2 where that needed a large correction, and 10 Å or more of vacuum, and the response a cutoff of 200 eV, with the DFT code's own corrections for the mesh and that cutoff. A 2×2 mesh moved three such energies by at most 2%, and six with large corrections by 1 to 22% (about 0.02 eV at most). 400 eV moved three on Si(100) by about 1%. These values haven't been checked against measurements."], "members": [{"member": "0.7 per nm²", "r²SCAN+rVV10": -1.2, "RPA": -1.08, "RPA+rSE": -1.15}, {"member": "1.4 per nm²", "r²SCAN+rVV10": -1.23, "RPA": -1.04, "RPA+rSE": -1.17}, {"member": "2.8 per nm²", "r²SCAN+rVV10": -1.08, "RPA": -0.92, "RPA+rSE": -1.03}, {"member": "4.1 per nm²", "r²SCAN+rVV10": -1.0, "RPA": -0.84, "RPA+rSE": -0.96}, {"member": "5.5 per nm²", "r²SCAN+rVV10": -0.96, "RPA": -0.77, "RPA+rSE": -0.91}], "agreement": {"margin": 0.03, "all methods": {"on_each_member's_sign": {"agree": 5, "disagree": 0}, "on_each_pair's_order": {"agree": 9, "disagree": 0, "too_close_to_tell": 1}}, "RPA against r²SCAN+rVV10": {"on_each_member's_sign": {"agree": 5, "disagree": 0}, "on_each_pair's_order": {"agree": 9, "disagree": 0, "too_close_to_tell": 1}, "mean_difference": 0.164, "mean_absolute_difference_as_percent_of_the_mean_size": 15.0, "mean_absolute_difference_in_changes_between_members_as_percent_of_their_mean_size": 23.0}, "RPA+rSE against r²SCAN+rVV10": {"on_each_member's_sign": {"agree": 5, "disagree": 0}, "on_each_pair's_order": {"agree": 9, "disagree": 0, "too_close_to_tell": 1}, "mean_difference": 0.05, "mean_absolute_difference_as_percent_of_the_mean_size": 4.6, "mean_absolute_difference_in_changes_between_members_as_percent_of_their_mean_size": 5.4}}}, {"quantity": "the energy to take off SiF₄(g), in eV", "methods_and_checks": ["r²SCAN+rVV10. Each value is one local removal from the lowest structure that a search found, with ligands from within 5 Å. What stays behind was only relaxed, so a value is an upper bound, and can jump by several eV between members with the atom that was within reach and how well its hole heals. All the methods share those structures, so their agreement doesn't make such a jump a trend in etching. None has been checked against a measurement. RPBE, rev-vdW-DF2 and HSE06 are single points on the r²SCAN+rVV10 structures and lattice, and of those only rev-vdW-DF2 has dispersion. The cell keeps the untreated lattice, so a modified layer can be strained. Energies have no zero-point, thermal or spin–orbit terms, and none is a barrier."], "members": [{"member": "4.1 per nm²", "note": "Bonds cut: 2 Si–O and 2 Si–F. It had 2 of its 4 ligands, and took 2 from other atoms.", "r²SCAN+rVV10": 4.54, "RPBE": 3.63, "rev-vdW-DF2": 4.06, "HSE06": 4.26}, {"member": "5.5 per nm²", "note": "Bonds cut: 2 Si–O and 1 Si–F. It had 3 of its 4 ligands, and took 1 from other atoms.", "r²SCAN+rVV10": 2.74, "RPBE": 1.3, "rev-vdW-DF2": 2.35, "HSE06": 2.05}], "agreement": {"margin": 0.03, "all methods": {"on_each_member's_sign": {"agree": 2, "disagree": 0}, "on_each_pair's_order": {"agree": 1, "disagree": 0}}, "RPBE against r²SCAN+rVV10": {"on_each_member's_sign": {"agree": 2, "disagree": 0}, "on_each_pair's_order": {"agree": 1, "disagree": 0}, "mean_difference": -1.18, "mean_absolute_difference_as_percent_of_the_mean_size": 32.3, "mean_absolute_difference_in_changes_between_members_as_percent_of_their_mean_size": 29.4}, "rev-vdW-DF2 against r²SCAN+rVV10": {"on_each_member's_sign": {"agree": 2, "disagree": 0}, "on_each_pair's_order": {"agree": 1, "disagree": 0}, "mean_difference": -0.435, "mean_absolute_difference_as_percent_of_the_mean_size": 12.0, "mean_absolute_difference_in_changes_between_members_as_percent_of_their_mean_size": 5.0}, "HSE06 against r²SCAN+rVV10": {"on_each_member's_sign": {"agree": 2, "disagree": 0}, "on_each_pair's_order": {"agree": 1, "disagree": 0}, "mean_difference": -0.485, "mean_absolute_difference_as_percent_of_the_mean_size": 13.3, "mean_absolute_difference_in_changes_between_members_as_percent_of_their_mean_size": 22.8}}}]}